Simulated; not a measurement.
{"series": "Local modes of O_As–O_As(+2) across hosts", "what_changes": "the host", "about": "These values are gathered from the members' own records, and the series may have further members that aren't given here. A pair of members is compared in the methods that have both. The methods disagree on it if two put it in opposite orders, each by more than any stated margin, and it's otherwise too close to tell if one is within that margin. Signs are counted likewise. A percentage is null where the mean size is within the margin. Agreement between methods doesn't show that they're right.", "quantities": [{"quantity": "the harmonic wavenumber of the highest local vibrational mode of the defect's light atoms and their neighbours, in cm⁻¹", "methods_and_checks": ["Plane-wave PAW DFT in VASP, by finite displacements, in cells of 64 to 224 sites. Each method relaxes the defect itself, on one fixed lattice. A mode counts as local only outside the host's phonon bands, so a defect with none may still vibrate faster than one whose mode lies in a gap between them. Another method's value is for the mode that is highest in r²SCAN, though it may not be that method's own highest. It's r²SCAN's value times their ratio, which may be from a smaller cell or fewer k-points. A small v is a vacancy. For modes of heavier atoms, r²SCAN passed a check against 45 measured lines in semiconductors, with none in an oxide. It found no mode for one. Its harmonic values of the rest were 2.0% off on average and 9% at worst, and its changes between defects in one host were 8% off, with the right sign in 269 of the 270 that were over 3%. HSE06 was about 2% off, and PBEsol and RPBE 3 to 4% too low."], "members": [{"member": "zinc-blende AlAs", "note": "In r²SCAN it lies 25% above the host's phonon bands. The light atom with the largest share is O (39%), which is nearest to Al at 1.90 Å and Al at 1.94 Å.", "r²SCAN": 504.0, "HSE06": 506.0, "PBEsol": 497.0, "RPBE": 488.0}, {"member": "zinc-blende GaAs", "note": "In r²SCAN it lies 56% above the host's phonon bands. The light atom with the largest share is O (47%), which is nearest to Ga at 1.98 Å and Ga at 2.03 Å.", "r²SCAN": 445.0, "HSE06": 443.0, "PBEsol": 429.0, "RPBE": 412.0}], "agreement": {"margin": 10.0, "all methods": {"on_each_member's_sign": {"agree": 2, "disagree": 0}, "on_each_pair's_order": {"agree": 1, "disagree": 0}}, "HSE06 against r²SCAN": {"on_each_member's_sign": {"agree": 2, "disagree": 0}, "on_each_pair's_order": {"agree": 1, "disagree": 0}, "mean_difference": 0.0, "mean_absolute_difference_as_percent_of_the_mean_size": 0.4, "mean_absolute_difference_in_changes_between_members_as_percent_of_their_mean_size": 6.8}, "PBEsol against r²SCAN": {"on_each_member's_sign": {"agree": 2, "disagree": 0}, "on_each_pair's_order": {"agree": 1, "disagree": 0}, "mean_difference": -11.5, "mean_absolute_difference_as_percent_of_the_mean_size": 2.4, "mean_absolute_difference_in_changes_between_members_as_percent_of_their_mean_size": 15.3}, "RPBE against r²SCAN": {"on_each_member's_sign": {"agree": 2, "disagree": 0}, "on_each_pair's_order": {"agree": 1, "disagree": 0}, "mean_difference": -24.5, "mean_absolute_difference_as_percent_of_the_mean_size": 5.2, "mean_absolute_difference_in_changes_between_members_as_percent_of_their_mean_size": 28.8}}}]}